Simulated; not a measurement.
{"material": "Fm-3m ZrB₁₂(100) on Ia-3 Pr₂O₃(100)", "family": "metals on semiconductors and insulators", "design": {"substrate": "Pr2O3 Ia-3", "film": "ZrB12", "fit": 1}, "method": "One abrupt interface between two stoichiometric slabs in vacuum, at 0 K, with the film strained to the substrate. Indices are on the axes of each space group's standard setting. Each crystal was relaxed beforehand in r²SCAN+rVV10 in VASP. The learned potential PET-MAD ranked its faces and endings, and with D3 chose the arrangement, and but for magnetic metals and some other magnets set the film's thinning and inner displacements and each slab's far face, which DFT holds as they are. r²SCAN+rVV10 in our DFT code (PAW, 480 eV, dipole correction) relaxed up to 6 Å on each side of the interface, and the same atoms of each slab alone, for up to three pairs of endings. The values are those of the pair with the highest work of separation less the cost of its two cuts, which is the potential's less what the bare slabs gain in DFT. Band edges are those of the unstrained bulk crystals in HSE06, plus any spin–orbit shift from r²SCAN in VASP, lined up by the atoms' potentials in each slab's middle, and followed to the interface along any field there.", "check_against_measurements": {"summary": "The barriers were compared with published measurements on 249 pairs, whatever face was measured and with a pair's two barriers related by its measured gap, and were 0.45 eV off for electrons and 0.53 for holes (root mean square), with the largest misses on wide gaps. Their differences between two substrates under one metal beat predicting none, though for electrons only narrowly without the gaps of over 5 eV, but those between two metals on one substrate didn't: they were 0.44 eV off against 0.38, though 70% of those measured at 0.2 eV or more had the right sign. The works were compared with those of 62 pairs, mostly from liquid drops on ceramics or glass and then raised by 28% (the median by which the solid metals' calculated surface energies exceed their liquids' measured surface tensions), and were 0.76 J/m² too high on average, most of all on nitrides, SiC and diamond, and their differences were worse than predicting none (1.04 against 0.54 J/m²). The dipole is unchecked. Where two metals' barriers were calculated to differ by 0.65 eV or more, the measured difference was typically a third of that, so a ranking of metals is the calculation's, and may not hold in real contacts. The 25 electron barriers that were calculated at 0.6 eV or less, with 1.5 eV or more for holes, were 0.5 eV too low on average. About a fifth of the library was added after this comparison: most of its magnets, ordered alloys and semimetals, every crystal of over 24 atoms, and those with Pr, Nd or a noble gas. Eleven electron barriers with those metals, seven of them Cr's, were then 0.77 eV off, or 0.43 without Cr on BN, which was 2.2 eV too low. Three more were stopped unfinished.", "properties": {"electron barrier": {"bar": "missed, with an error in a change of substrate of 0.63 eV, against a bar of 0.40 and 1.31 for predicting no change", "least_change_taken_as_resolved": "0.65 eV"}, "hole barrier": {"bar": "missed, with an error in a change of substrate of 0.80 eV, against a bar of 0.40 and 1.71 for predicting no change", "least_change_taken_as_resolved": "0.8 eV"}}, "failed": {"a barrier's change between two metals on one substrate": "an error of 0.44 eV, against a bar of 0.40 and 0.38 for predicting no change", "work of separation": "an error in a change of 1.04 J/m², against a bar of 0.45 and 0.54 for predicting no change"}}, "known_limit": "Against measurements of liquid metals on crystals with a gap, this method's works of separation did worse than predicting no change. They are those of ideal, clean faces, and can be many times the measured ones, above all on diamond, SiC and nitrides.", "warnings": ["The 4f electrons of Pr are held in the core, as for a trivalent atom, by pslibrary's PAW files with an added f projector that was set by agreement with VASP.", "Only those faces of Pr₂O₃ that have small cells were tried, so it may have one of lower energy.", "In real Pr₂O₃, 4f levels can lie inside this gap, which may then be narrower by over 1 eV, with a higher valence edge, and neither code has them.", "Nothing tests how far the two crystals would react in time, or whether this interface could be grown. Other faces, endings or oxygen contents can give very different values."], "caution": "Some of these results are doubtful; see the notes after them.", "substrate": {"formula": "Pr2O3", "space_group": "Ia-3", "lattice_lengths_A": [11.216, 11.216, 11.216], "face": "(100)", "cells_in_the_ending": 1, "outer_planes_before_relaxing": "O₂, Pr₂ at 1.4 Å, Pr₂ at 1.7 Å, O₆ at 2.6 Å (the cut goes through a plane of O₈, and leaves it partly filled, with O₂)", "on_the_relaxed_bare_face": "each element's outermost atom lies at a depth of 0.0 Å for O and 1.2 Å for Pr", "hse06_gap_eV": 5.04, "r2scan_rvv10_gap_without_spin_orbit_coupling_eV": 4.01, "spin_orbit_coupling_included": true, "bare_ionisation_energy_eV": 6.84, "bare_electron_affinity_eV": 1.8}, "film": {"formula": "ZrB12", "space_group": "Fm-3m", "lattice_lengths_A": [7.388, 7.388, 7.388], "face": "(100)", "cells_in_the_ending": 1, "outer_planes_before_relaxing": "B₄, B₄ at 1.2 Å, ZrB₄ at 2.4 Å", "on_the_relaxed_bare_face": "each element's outermost atom lies at a depth of 0.0 Å for B and 2.6 Å for Zr", "note": "The lattice lengths are the unstrained crystal's, and the bare levels the strained film's.", "bare_work_function_eV": 4.81}, "fit": "5 cells of ZrB₁₂(100) on 1 of Pr₂O₃(100), with [031] along [001], in 125.8 Å² and 355 atoms; the film is strained by −4.0% and −4.0% in the plane and +2.3% along its normal", "values": {"electron_barrier_eV": 2.12, "hole_barrier_eV": 2.92, "work_of_separation_J_per_m2": 1.45, "shortest_distance_across_A": 1.28, "interface_dipole_eV": 0.88}, "standard_errors": {"work_of_separation_J_per_m2": 0.02, "electron_barrier_eV": 0.49, "hole_barrier_eV": 0.49, "interface_dipole_eV": 0.33, "shortest_distance_across_A": 0.02}, "definitions": {"electron_barrier_eV": "The substrate's conduction edge less the Fermi level.", "hole_barrier_eV": "The Fermi level less the substrate's valence edge.", "work_of_separation_J_per_m2": "The energy to part the interface into two relaxed slabs, with the film still strained.", "shortest_distance_across_A": "The shortest distance between an atom of the substrate and one of the film.", "interface_dipole_eV": "How far joining raises the film's levels against the substrate's, from where a common vacuum level puts them.", "standard_errors": "Rough allowances for tied endings, a field in a slab, charge in r²SCAN's bands or a semimetal's gap on the k-mesh. They aren't statistical, and leave out the method's own error."}, "search": ["the learned potential PET-MAD, with D3's dispersion, relaxed 80 placings of 6 pairs of endings, and has a work of separation of 1.41 J/m² for this one", "Pr₂O₃ ends, before relaxing and in one cell of its face, in O₂, Pr₂ at 1.4 Å, Pr₂ at 1.7 Å, O₆ at 2.6 Å (the cut goes through a plane of O₈, and leaves it partly filled, with O₂)", "ZrB₁₂ ends, before relaxing and in one cell of its face, in B₄, B₄ at 1.2 Å, ZrB₄ at 2.4 Å", "the potential has no spin, and was given La in place of Pr"], "other_endings": ["in the same DFT with Pr₂O₃ ending in O, Pr₂ at 1.4 Å, Pr₂ at 1.7 Å, O₇ at 2.7 Å (the cut goes through a plane of O₈, and leaves it partly filled, with O), which ranks 0.01 J/m² behind: electron barrier 3.11 eV, hole barrier 1.93 eV, dipole +1.55 eV and work of separation 1.40 J/m², with a bare ionisation energy of 5.19 eV for Pr₂O₃ and B–O nearest across (its joined cell's furthest atom, of O, moved 2.82 Å; less sure, for states deep in a bare slab's gap, a rearranged joined cell, a rearranged bare slab and the start of a reaction or of mixing)", "in the same DFT with ZrB₁₂ ending in ZrB₄, B₄ at 1.3 Å, B₄ at 2.4 Å, which ranks 0.10 J/m² behind: electron barrier 1.36 eV, hole barrier 3.68 eV, dipole +1.21 eV and work of separation 1.27 J/m², with a bare work function of 4.37 eV for ZrB₁₂ and B–O nearest across (its joined cell's furthest atom, of O, moved 0.98 Å; less sure, for states deep in a bare slab's gap)", "another pair of endings ties with the first, in this ranking or in the potential's alone, so its values could have come first"], "bonding": "shortest distance across 1.28 Å (B–O, the film's atom first); contacts within 1.17 times their covalent radii and 0.7 Å of both atoms' shortest: B–O 1.6 per nm² at 1.28–1.34 Å, B–Pr 7.9 per nm² at 2.83–3.32 Å", "structure": {"cell_A": [[11.216, 0.0, 0.0], [0.0, 11.216, 0.0], [0.0, 0.0, 50.4]], "symbols": "O O Pr Pr Pr Pr O O O O O O O O O O Pr Pr Pr Pr Pr Pr Pr Pr O O O O O O O O O O O O Pr Pr Pr Pr Pr Pr Pr Pr O O O O O O O O O O O O Pr Pr Pr Pr Pr Pr Pr Pr O O O O O O O O O O O O Pr Pr Pr Pr Pr Pr Pr Pr O O O O O O O O O O O O Pr Pr Pr Pr Pr Pr Pr Pr O O O O O O O O O O O O Pr Pr Pr Pr Pr Pr Pr Pr O O O O O O O O O O O O Pr Pr Pr Pr Pr Pr Pr Pr O O O O O O O O O O Pr Pr Pr Pr O O Zr B B B B B B B B B B B B Zr B B B B B B B B B B B B Zr B B B B B B B B B B B B Zr B B B B B B B B B B B B Zr B B B B B B B B B B B B Zr B B B B B B B B B B B B Zr B B B B B B B B B B B B Zr B B B B B B B B B B B B Zr B B B B B B B B B B B B Zr B B B B B B B B B B B B Zr B B B B B B B B B B B B Zr B B B B B B B B B B B B Zr B B B B B B B B B B B B Zr B B B B B B B B B B B B Zr B B B B B B B B B B B B", "substrate_atoms": 160, "positions_from_the_learned_potential_A": [[1.6, 1.5, 7.19], [4.03, 9.74, 7.2], [5.06, 8.31, 8.31], [0.57, 2.93, 8.31], [2.81, 0.01, 8.4], [8.42, 5.61, 8.83], [1.39, 9.74, 9.75], [9.8, 3.87, 9.49], [7.04, 7.37, 9.48], [4.22, 1.48, 9.76], [1.64, 4.34, 9.74], [3.98, 6.88, 9.73], [7.07, 4.44, 10.14], [1.15, 1.52, 10.09], [9.77, 6.78, 10.14], [4.46, 9.7, 10.1], [8.38, 8.31, 11.23], [8.45, 2.92, 11.23], [2.88, 2.86, 11.07], [2.72, 8.37, 11.07], [5.41, 0.25, 11.19], [0.09, 5.29, 11.14], [0.2, 10.97, 11.19], [5.51, 5.93, 11.14], [9.94, 1.39, 12.35], [4.42, 4.26, 12.39], [6.88, 9.83, 12.35], [1.19, 6.97, 12.38], [3.94, 1.22, 12.69], [1.66, 10.01, 12.69], [7.31, 6.86, 12.63], [9.52, 4.35, 12.64], [4.25, 7.28, 12.78], [6.96, 1.65, 12.59], [9.87, 9.57, 12.59], [1.36, 3.95, 12.78], [2.8, 5.61, 13.7], [8.41, 0.0, 13.63], [10.88, 2.8, 14.04], [0.34, 8.41, 14.04], [5.94, 8.41, 14.04], [5.27, 2.8, 14.04], [8.41, 5.61, 14.37], [2.8, 0.0, 14.37], [6.97, 3.94, 15.26], [4.24, 9.54, 15.26], [1.37, 1.67, 15.26], [9.85, 7.28, 15.26], [7.28, 9.99, 15.4], [9.54, 1.23, 15.4], [3.94, 4.38, 15.4], [1.67, 6.83, 15.4], [1.23, 9.85, 15.71], [6.83, 6.97, 15.71], [4.38, 1.37, 15.71], [9.99, 4.24, 15.71], [2.8, 2.8, 16.84], [2.8, 8.41, 16.84], [8.41, 8.41, 16.84], [8.41, 2.8, 16.84], [0.0, 5.94, 16.84], [5.61, 10.88, 16.84], [5.61, 5.27, 16.84], [0.0, 0.34, 16.84], [4.38, 6.97, 17.97], [9.99, 9.85, 17.97], [1.23, 4.24, 17.97], [6.83, 1.37, 17.97], [9.54, 6.83, 18.28], [7.28, 4.38, 18.28], [1.67, 1.23, 18.28], [3.94, 9.99, 18.28], [9.85, 1.67, 18.42], [1.37, 7.28, 18.42], [4.24, 3.94, 18.42], [6.97, 9.54, 18.42], [8.41, 0.0, 19.31], [2.8, 5.61, 19.31], [5.27, 8.41, 19.64], [5.94, 2.8, 19.64], [0.34, 2.8, 19.64], [10.88, 8.41, 19.64], [2.8, 0.0, 19.98], [8.41, 5.61, 19.98], [1.37, 9.54, 20.87], [9.85, 3.94, 20.87], [6.97, 7.28, 20.87], [4.24, 1.67, 20.87], [1.67, 4.38, 21.01], [3.94, 6.83, 21.01], [9.54, 9.99, 21.01], [7.28, 1.23, 21.01], [6.83, 4.24, 21.32], [1.23, 1.37, 21.32], [9.99, 6.97, 21.32], [4.38, 9.85, 21.32], [8.41, 8.41, 22.45], [8.41, 2.8, 22.45], [2.8, 2.8, 22.45], [2.8, 8.41, 22.45], [5.61, 0.34, 22.45], [0.0, 5.27, 22.45], [0.0, 10.88, 22.45], [5.61, 5.94, 22.45], [9.99, 1.37, 23.58], [4.38, 4.24, 23.58], [6.83, 9.85, 23.58], [1.23, 6.97, 23.58], [3.94, 1.23, 23.89], [1.67, 9.99, 23.89], [7.28, 6.83, 23.89], [9.54, 4.38, 23.89], [4.24, 7.28, 24.03], [6.97, 1.67, 24.03], [9.85, 9.54, 24.03], [1.37, 3.94, 24.03], [2.8, 5.61, 24.92], [8.41, 0.0, 24.92], [10.91, 2.79, 25.3], [0.28, 8.38, 25.3], [5.9, 8.44, 25.29], [5.32, 2.81, 25.31], [8.4, 5.6, 25.59], [2.82, 11.21, 25.66], [6.99, 3.93, 26.54], [4.28, 9.58, 26.74], [1.37, 1.63, 26.71], [9.82, 7.26, 26.54], [7.27, 10.0, 26.62], [9.53, 1.24, 26.56], [3.88, 4.33, 26.67], [1.7, 6.84, 26.66], [1.29, 9.79, 26.93], [6.73, 6.96, 26.87], [4.38, 1.39, 26.97], [10.04, 4.25, 26.91], [2.83, 2.93, 28.15], [2.79, 8.25, 28.1], [8.25, 8.26, 28.27], [8.54, 2.96, 28.29], [11.19, 5.9, 28.18], [5.81, 10.99, 28.08], [5.59, 5.33, 28.15], [11.02, 0.18, 27.99], [4.11, 6.78, 29.25], [9.88, 9.71, 29.14], [1.51, 4.45, 29.21], [6.87, 1.49, 29.37], [9.61, 6.86, 29.57], [7.14, 4.41, 29.51], [9.91, 1.47, 29.36], [1.32, 7.38, 29.74], [4.28, 3.87, 29.82], [6.97, 9.74, 29.55], [8.48, 0.07, 30.54], [2.82, 5.61, 30.73], [6.15, 3.09, 31.01], [10.75, 8.28, 30.89], [10.64, 10.63, 31.55], [8.56, 2.58, 31.5], [10.82, 3.25, 42.77], [9.1, 1.38, 43.05], [10.68, 0.69, 43.21], [2.1, 2.8, 43.06], [1.25, 1.3, 43.2], [0.34, 1.04, 41.76], [10.11, 5.4, 41.93], [1.8, 3.98, 41.87], [8.63, 2.52, 41.88], [11.2, 2.11, 40.55], [10.44, 4.4, 40.61], [0.76, 3.64, 40.59], [9.66, 2.87, 40.6], [0.73, 11.1, 39.6], [1.12, 2.52, 39.3], [9.32, 4.02, 39.31], [10.04, 1.76, 39.3], [0.34, 4.76, 39.31], [10.43, 4.41, 38.01], [11.2, 2.11, 38.01], [9.66, 2.88, 38.01], [0.75, 3.65, 38.01], [10.05, 5.53, 36.82], [0.36, 1.01, 36.82], [8.61, 2.54, 36.8], [1.8, 3.99, 36.78], [10.82, 3.27, 35.74], [9.0, 1.48, 35.51], [10.46, 0.68, 35.51], [2.14, 2.91, 35.48], [1.4, 1.41, 35.47], [0.2, 1.23, 34.15], [10.11, 5.24, 34.16], [2.07, 4.09, 34.05], [8.32, 2.43, 34.11], [10.96, 2.48, 33.17], [10.44, 3.97, 33.13], [0.8, 3.7, 33.16], [9.12, 2.77, 32.68], [1.85, 7.73, 42.77], [0.13, 5.87, 43.05], [1.7, 5.18, 43.21], [4.34, 7.28, 43.06], [3.5, 5.79, 43.2], [2.59, 5.52, 41.76], [1.13, 9.88, 41.93], [4.05, 8.47, 41.87], [10.87, 7.0, 41.88], [2.23, 6.59, 40.55], [1.46, 8.89, 40.61], [3.0, 8.13, 40.59], [0.69, 7.36, 40.6], [2.97, 4.37, 39.6], [3.36, 7.01, 39.3], [0.35, 8.5, 39.31], [1.07, 6.25, 39.3], [2.59, 9.25, 39.31], [1.46, 8.9, 38.01], [2.23, 6.6, 38.01], [0.69, 7.37, 38.01], [3.0, 8.13, 38.01], [1.1, 9.99, 36.79], [2.58, 5.53, 36.76], [10.9, 7.01, 36.72], [4.01, 8.47, 36.73], [1.84, 7.75, 35.64], [11.16, 5.82, 35.47], [1.42, 5.05, 35.48], [4.44, 7.38, 35.46], [3.75, 5.86, 35.47], [2.5, 5.71, 34.28], [1.15, 9.78, 34.25], [4.38, 8.6, 34.03], [10.56, 6.88, 34.05], [2.17, 6.96, 33.21], [1.6, 8.56, 33.18], [3.17, 8.23, 33.06], [0.62, 7.29, 33.2], [6.34, 5.49, 42.77], [4.62, 3.62, 43.05], [6.19, 2.94, 43.21], [8.82, 5.04, 43.06], [7.98, 3.54, 43.2], [7.07, 3.28, 41.76], [5.62, 7.64, 41.93], [8.53, 6.22, 41.87], [4.14, 4.76, 41.88], [6.71, 4.35, 40.55], [5.95, 6.65, 40.61], [7.49, 5.88, 40.59], [5.17, 5.11, 40.6], [7.45, 2.13, 39.6], [7.85, 4.76, 39.3], [4.84, 6.26, 39.31], [5.56, 4.0, 39.3], [7.07, 7.01, 39.31], [5.95, 6.66, 38.01], [6.71, 4.35, 38.01], [5.18, 5.12, 38.01], [7.48, 5.89, 38.01], [5.58, 7.74, 36.77], [7.07, 3.29, 36.78], [4.14, 4.77, 36.75], [8.48, 6.22, 36.72], [6.32, 5.51, 35.65], [4.47, 3.66, 35.46], [5.95, 2.88, 35.49], [8.96, 5.13, 35.47], [8.26, 3.61, 35.49], [7.04, 3.49, 34.25], [5.68, 7.55, 34.23], [8.84, 6.36, 34.03], [3.79, 4.65, 34.02], [6.58, 4.73, 33.2], [6.04, 6.32, 33.16], [7.62, 5.96, 33.09], [5.01, 5.1, 33.09], [8.58, 9.98, 42.77], [6.86, 8.11, 43.05], [8.43, 7.42, 43.21], [11.07, 9.53, 43.06], [10.23, 8.03, 43.2], [9.32, 7.77, 41.76], [7.86, 0.91, 41.93], [10.77, 10.71, 41.87], [6.39, 9.25, 41.88], [8.96, 8.84, 40.55], [8.19, 11.13, 40.61], [9.73, 10.37, 40.59], [7.42, 9.6, 40.6], [9.7, 6.62, 39.6], [10.09, 9.25, 39.3], [7.08, 10.75, 39.31], [7.8, 8.49, 39.3], [9.31, 0.28, 39.31], [8.19, 11.14, 38.01], [8.96, 8.84, 38.01], [7.42, 9.61, 38.01], [9.73, 10.38, 38.01], [7.84, 1.0, 36.77], [9.33, 7.72, 36.81], [6.39, 9.26, 36.76], [10.75, 10.72, 36.77], [8.57, 9.98, 35.73], [6.73, 8.16, 35.47], [8.21, 7.38, 35.46], [11.15, 9.62, 35.5], [10.44, 8.12, 35.49], [9.29, 7.99, 34.21], [7.96, 0.81, 34.29], [11.05, 10.82, 34.14], [6.09, 9.18, 34.07], [8.91, 9.24, 33.19], [8.44, 10.8, 33.27], [10.13, 10.57, 32.79], [7.35, 9.6, 33.18], [4.09, 1.0, 42.77], [2.37, 10.35, 43.05], [3.95, 9.67, 43.21], [6.58, 0.56, 43.06], [5.74, 10.27, 43.2], [4.83, 10.01, 41.76], [3.38, 3.15, 41.93], [6.29, 1.74, 41.87], [1.9, 0.27, 41.88], [4.47, 11.08, 40.55], [3.71, 2.16, 40.61], [5.25, 1.4, 40.59], [2.93, 0.63, 40.6], [5.21, 8.86, 39.6], [5.6, 0.28, 39.3], [2.59, 1.77, 39.31], [3.31, 10.73, 39.3], [4.83, 2.52, 39.31], [3.7, 2.17, 38.01], [4.47, 11.08, 38.01], [2.93, 0.64, 38.01], [5.24, 1.4, 38.01], [3.34, 3.24, 36.76], [4.83, 9.99, 36.79], [1.92, 0.3, 36.73], [6.28, 1.75, 36.76], [4.11, 1.02, 35.65], [2.24, 10.4, 35.47], [3.7, 9.6, 35.46], [6.69, 0.64, 35.5], [5.98, 10.36, 35.49], [4.77, 10.22, 34.23], [3.37, 3.02, 34.26], [6.62, 1.85, 34.1], [1.55, 0.2, 34.08], [4.33, 0.23, 33.18], [3.83, 1.81, 33.18], [5.4, 1.41, 33.17], [2.76, 0.59, 33.12]], "relaxed_positions_A": [[1.6, 1.5, 7.19], [4.03, 9.74, 7.2], [5.06, 8.31, 8.31], [0.57, 2.93, 8.31], [2.81, 0.01, 8.4], [8.42, 5.61, 8.83], [1.39, 9.74, 9.75], [9.8, 3.87, 9.49], [7.04, 7.37, 9.48], [4.22, 1.48, 9.76], [1.64, 4.34, 9.74], [3.98, 6.88, 9.73], [7.07, 4.44, 10.14], [1.15, 1.52, 10.09], [9.77, 6.78, 10.14], [4.46, 9.7, 10.1], [8.38, 8.31, 11.23], [8.45, 2.92, 11.23], [2.88, 2.86, 11.07], [2.72, 8.37, 11.07], [5.41, 0.25, 11.19], [0.09, 5.29, 11.14], [0.2, 10.97, 11.19], [5.51, 5.93, 11.14], [9.94, 1.39, 12.35], [4.42, 4.26, 12.39], [6.88, 9.83, 12.35], [1.19, 6.97, 12.38], [3.94, 1.22, 12.69], [1.66, 10.01, 12.69], [7.31, 6.86, 12.63], [9.52, 4.35, 12.64], [4.25, 7.28, 12.78], [6.96, 1.65, 12.59], [9.87, 9.57, 12.59], [1.36, 3.95, 12.78], [2.8, 5.61, 13.7], [8.41, 0.0, 13.63], [10.88, 2.8, 14.04], [0.34, 8.41, 14.04], [5.94, 8.41, 14.04], [5.27, 2.8, 14.04], [8.41, 5.61, 14.37], [2.8, 0.0, 14.37], [6.97, 3.94, 15.26], [4.24, 9.54, 15.26], [1.37, 1.67, 15.26], [9.85, 7.28, 15.26], [7.28, 9.99, 15.4], [9.54, 1.23, 15.4], [3.94, 4.38, 15.4], [1.67, 6.83, 15.4], [1.23, 9.85, 15.71], [6.83, 6.97, 15.71], [4.38, 1.37, 15.71], [9.99, 4.24, 15.71], [2.8, 2.8, 16.84], [2.8, 8.41, 16.84], [8.41, 8.41, 16.84], [8.41, 2.8, 16.84], [0.0, 5.94, 16.84], [5.61, 10.88, 16.84], [5.61, 5.27, 16.84], [0.0, 0.34, 16.84], [4.38, 6.97, 17.97], [9.99, 9.85, 17.97], [1.23, 4.24, 17.97], [6.83, 1.37, 17.97], [9.54, 6.83, 18.28], [7.28, 4.38, 18.28], [1.67, 1.23, 18.28], [3.94, 9.99, 18.28], [9.85, 1.67, 18.42], [1.37, 7.28, 18.42], [4.24, 3.94, 18.42], [6.97, 9.54, 18.42], [8.41, 0.0, 19.31], [2.8, 5.61, 19.31], [5.27, 8.41, 19.64], [5.94, 2.8, 19.64], [0.34, 2.8, 19.64], [10.88, 8.41, 19.64], [2.8, 0.0, 19.98], [8.41, 5.61, 19.98], [1.37, 9.54, 20.87], [9.85, 3.94, 20.87], [6.97, 7.28, 20.87], [4.24, 1.67, 20.87], [1.67, 4.38, 21.01], [3.94, 6.83, 21.01], [9.54, 9.99, 21.01], [7.28, 1.23, 21.01], [6.83, 4.24, 21.32], [1.23, 1.37, 21.32], [9.99, 6.97, 21.32], [4.38, 9.85, 21.32], [8.41, 8.41, 22.45], [8.41, 2.8, 22.45], [2.8, 2.8, 22.45], [2.8, 8.41, 22.45], [5.61, 0.34, 22.45], [0.0, 5.27, 22.45], [0.0, 10.88, 22.45], [5.61, 5.94, 22.45], [9.99, 1.37, 23.58], [4.38, 4.24, 23.58], [6.83, 9.85, 23.58], [1.23, 6.97, 23.58], [3.94, 1.23, 23.89], [1.67, 9.99, 23.89], [7.28, 6.83, 23.89], [9.54, 4.38, 23.89], [4.24, 7.28, 24.03], [6.97, 1.67, 24.03], [9.85, 9.54, 24.03], [1.37, 3.94, 24.03], [2.8, 5.61, 24.92], [8.41, 0.0, 24.92], [10.87, 2.82, 25.26], [0.3, 8.4, 25.26], [5.94, 8.42, 25.26], [5.3, 2.8, 25.28], [8.4, 5.6, 25.6], [2.82, 11.21, 25.66], [6.99, 3.92, 26.5], [4.28, 9.57, 26.68], [1.35, 1.64, 26.65], [9.82, 7.28, 26.49], [7.31, 9.99, 26.6], [9.48, 1.27, 26.55], [3.9, 4.35, 26.64], [1.68, 6.83, 26.62], [1.28, 9.81, 26.91], [6.76, 6.95, 26.89], [4.38, 1.38, 26.97], [10.02, 4.26, 26.91], [2.83, 2.96, 28.06], [2.77, 8.24, 28.01], [8.27, 8.28, 28.21], [8.51, 2.93, 28.24], [11.18, 5.93, 28.12], [5.82, 10.93, 28.04], [5.61, 5.28, 28.11], [11.0, 0.24, 27.9], [4.13, 6.77, 29.13], [9.92, 9.75, 29.08], [1.49, 4.5, 29.12], [6.86, 1.43, 29.27], [9.6, 6.86, 29.52], [7.16, 4.38, 29.49], [9.94, 1.52, 29.38], [1.34, 7.42, 29.67], [4.25, 3.83, 29.76], [7.01, 9.71, 29.56], [8.51, 0.06, 30.47], [2.83, 5.64, 30.57], [6.08, 2.98, 30.87], [10.78, 8.3, 30.76], [10.55, 10.53, 31.62], [8.42, 2.43, 31.48], [10.92, 3.15, 42.84], [9.2, 1.28, 43.12], [10.77, 0.6, 43.28], [2.19, 2.7, 43.12], [1.35, 1.2, 43.27], [0.44, 0.94, 41.83], [10.2, 5.3, 42.0], [1.9, 3.88, 41.94], [8.73, 2.42, 41.94], [11.3, 2.01, 40.62], [10.53, 4.31, 40.68], [0.86, 3.54, 40.66], [9.76, 2.77, 40.66], [0.82, 11.01, 39.67], [1.22, 2.42, 39.37], [9.42, 3.92, 39.38], [10.14, 1.66, 39.37], [0.44, 4.67, 39.38], [10.53, 4.32, 38.08], [11.3, 2.01, 38.08], [9.76, 2.78, 38.08], [0.85, 3.55, 38.08], [10.14, 5.48, 36.93], [0.46, 0.9, 36.9], [8.73, 2.44, 36.84], [1.9, 3.89, 36.84], [10.88, 3.17, 35.84], [9.06, 1.21, 35.64], [10.52, 0.42, 35.65], [2.28, 2.77, 35.55], [1.54, 1.3, 35.56], [0.22, 1.18, 34.34], [10.22, 5.24, 34.21], [1.99, 3.95, 34.15], [8.88, 2.38, 34.3], [10.51, 2.44, 33.64], [10.33, 4.07, 32.85], [0.52, 3.72, 33.4], [9.15, 3.06, 32.32], [1.95, 7.64, 42.84], [0.23, 5.77, 43.12], [1.8, 5.08, 43.28], [4.44, 7.19, 43.12], [3.59, 5.69, 43.27], [2.68, 5.42, 41.83], [1.23, 9.79, 42.0], [4.14, 8.37, 41.94], [10.97, 6.91, 41.94], [2.33, 6.49, 40.62], [1.56, 8.79, 40.68], [3.1, 8.03, 40.66], [0.78, 7.26, 40.66], [3.07, 4.28, 39.67], [3.46, 6.91, 39.37], [0.45, 8.41, 39.38], [1.17, 6.15, 39.37], [2.68, 9.15, 39.38], [1.56, 8.8, 38.08], [2.32, 6.5, 38.08], [0.79, 7.27, 38.08], [3.09, 8.03, 38.08], [1.23, 9.86, 36.85], [2.69, 5.43, 36.84], [11.01, 6.96, 36.79], [4.08, 8.36, 36.76], [1.9, 7.65, 35.56], [11.23, 5.75, 35.55], [1.51, 5.02, 35.57], [4.57, 7.24, 35.47], [3.83, 5.73, 35.46], [2.52, 5.61, 34.25], [1.24, 9.72, 34.24], [4.44, 8.47, 34.04], [10.65, 6.88, 34.15], [2.18, 6.87, 33.14], [1.66, 8.5, 33.12], [3.23, 8.09, 33.06], [0.63, 7.26, 33.17], [6.44, 5.39, 42.84], [4.71, 3.53, 43.12], [6.29, 2.84, 43.28], [8.92, 4.94, 43.12], [8.08, 3.45, 43.27], [7.17, 3.18, 41.83], [5.72, 7.54, 42.0], [8.63, 6.13, 41.94], [4.24, 4.66, 41.94], [6.81, 4.25, 40.62], [6.05, 6.55, 40.68], [7.59, 5.79, 40.66], [5.27, 5.01, 40.66], [7.55, 2.03, 39.67], [7.95, 4.67, 39.37], [4.93, 6.16, 39.38], [5.65, 3.9, 39.37], [7.17, 6.91, 39.38], [6.04, 6.56, 38.08], [6.81, 4.26, 38.08], [5.27, 5.02, 38.08], [7.58, 5.79, 38.08], [5.66, 7.63, 36.84], [7.16, 3.18, 36.84], [4.26, 4.68, 36.78], [8.57, 6.16, 36.8], [6.46, 5.41, 35.64], [4.55, 3.6, 35.43], [6.08, 2.85, 35.46], [9.08, 5.06, 35.55], [8.35, 3.58, 35.56], [7.3, 3.29, 34.17], [5.79, 7.42, 34.18], [8.88, 6.28, 34.15], [3.81, 4.54, 33.97], [6.65, 4.58, 33.24], [6.08, 6.17, 33.01], [7.64, 5.97, 33.23], [5.08, 4.93, 33.05], [8.68, 9.88, 42.84], [6.96, 8.01, 43.12], [8.53, 7.33, 43.28], [11.17, 9.43, 43.12], [10.32, 7.93, 43.27], [9.41, 7.67, 41.83], [7.96, 0.81, 42.0], [10.87, 10.61, 41.94], [6.48, 9.15, 41.94], [9.06, 8.74, 40.62], [8.29, 11.04, 40.68], [9.83, 10.27, 40.66], [7.51, 9.5, 40.66], [9.8, 6.52, 39.67], [10.19, 9.15, 39.37], [7.18, 10.65, 39.38], [7.9, 8.39, 39.37], [9.41, 0.18, 39.38], [8.29, 11.05, 38.08], [9.05, 8.74, 38.08], [7.52, 9.51, 38.08], [9.82, 10.28, 38.08], [7.88, 0.94, 36.91], [9.43, 7.65, 36.88], [6.46, 9.16, 36.82], [10.91, 10.59, 36.91], [8.67, 9.9, 35.74], [6.78, 8.09, 35.5], [8.26, 7.32, 35.55], [11.26, 9.57, 35.56], [10.56, 8.07, 35.56], [9.34, 7.94, 34.31], [8.08, 0.81, 34.26], [11.12, 10.75, 34.18], [6.14, 9.06, 34.0], [8.86, 9.17, 33.3], [8.39, 10.72, 33.27], [10.14, 10.5, 32.9], [7.32, 9.55, 33.0], [4.19, 0.91, 42.84], [2.47, 10.26, 43.12], [4.04, 9.57, 43.28], [6.68, 0.46, 43.12], [5.84, 10.18, 43.27], [4.93, 9.91, 41.83], [3.47, 3.06, 42.0], [6.39, 1.64, 41.94], [2.0, 0.18, 41.94], [4.57, 10.98, 40.62], [3.8, 2.06, 40.68], [5.35, 1.3, 40.66], [3.03, 0.53, 40.66], [5.31, 8.76, 39.67], [5.7, 0.18, 39.37], [2.69, 1.68, 39.38], [3.41, 10.63, 39.37], [4.93, 2.42, 39.38], [3.8, 2.07, 38.08], [4.57, 10.98, 38.08], [3.03, 0.54, 38.08], [5.34, 1.3, 38.08], [3.47, 3.14, 36.82], [4.91, 9.92, 36.83], [2.03, 0.2, 36.8], [6.32, 1.65, 36.76], [4.26, 0.96, 35.55], [2.31, 10.32, 35.5], [3.78, 9.52, 35.49], [6.85, 0.52, 35.52], [6.1, 10.23, 35.49], [4.82, 10.12, 34.21], [3.37, 2.92, 34.19], [6.6, 1.71, 34.17], [1.59, 0.16, 34.1], [4.35, 0.11, 33.13], [3.89, 1.74, 33.03], [5.43, 1.3, 33.17], [2.78, 0.56, 33.11]], "largest_force_eV_per_A": 0.118}, "notes_on_the_results": {"warnings": ["Alone, the slab of Pr₂O₃ has states deep in its gap, as a face that isn't fully reconstructed does. Its bare levels, the dipole and the work may therefore be far from a real surface's, and so may the line-up where the crystals hardly bond.", "The joined cell has rearranged, moving an atom of O in Pr₂O₃ by 1.8 Å, and another search could end elsewhere."]}, "run_times": ["structure search with the learned potential PET-MAD and D3 (355 atoms): 2,203 s on 16 vCPUs (AMD EPYC).", "r²SCAN+rVV10 potentials and edges of a bulk crystal in our DFT code (40 atoms): 12 s on 16 vCPUs (AMD EPYC).", "HSE06 band edges of a bulk crystal in our DFT code (40 atoms): 119 s on 60 vCPUs (AMD EPYC).", "r²SCAN+rVV10 relaxation of a slab in our DFT code, 12 runs (160 to 355 atoms): 112 to 4,391 s each on 16 vCPUs (AMD EPYC, Intel Xeon).", "r²SCAN+rVV10 single point of a slab in our DFT code, 5 runs (160 to 355 atoms): 145 to 830 s each on 60 vCPUs (AMD EPYC, Intel Xeon).", "r²SCAN+rVV10 single point of a slab in our DFT code, 2 runs (195 atoms): 119 to 276 s each on 16 vCPUs (AMD EPYC, Intel Xeon)."]}